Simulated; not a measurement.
{"material": "I4/mmm Bi₂O₂Te(101) on P-3m1 GeSb₄Te₇(0001)", "family": "junctions of semiconductors and insulators", "design": {"substrate": "GeSb4Te7", "film": "Bi2O2Te", "fit": 1}, "method": "Our DFT code. r²SCAN+rVV10 with PAW at 480 eV and a dipole correction, on two stoichiometric slabs that meet at one interface, in vacuum. A metal's slab is about 12 Å thick, and another's about 18 to 22 Å, or less in the densest crystals. The learned potential PET-MAD, with D3, thins the strained film, relaxes each slab's far face, and searches the placings of a few stored endings. It moves a magnetic metal, and some other magnets, only as a whole, and those thin as a usual metal does. For up to three pairs of endings, DFT then relaxes up to 6 Å on each side of the interface, with the rest of the film rigid, and the same atoms of each slab alone. The values are those of the pair with the highest work of separation less the cost of its two cuts, which is the potential's less what the bare slabs gain in DFT. Band edges are the unstrained bulk crystals' in HSE06, plus spin–orbit shifts from r²SCAN in VASP where an element is as heavy as Cu (in a magnet, only with Se, Br, Te or I). They are lined up by the atoms' potentials in each slab's middle, and followed to the interface along any field there. Where a metal's carriers enter r²SCAN's own bands, they are read just behind the relaxed atoms. The crystals were relaxed once beforehand in VASP's r²SCAN+rVV10, and PET-MAD ranked their faces.", "check_against_measurements": {"summary": "The valence offsets were compared with published measurements on 103 pairs, whatever face was measured, and the conduction offsets on 40, many of them derived from measured gaps. They were 0.91 and 0.93 eV off (root mean square). Half of the valence offsets were within 0.38 eV, but 19 missed by over 1 eV, and the worst by 3.9 eV. Sorted afterwards, those with a face that is said to be made neutral by a partly filled plane, or with a warning of a field, did no better than predicting no change, and those with a gap of over 6 eV were about 1.2 eV off. The work and the dipole are unchecked. About a fifth of the library was added after this comparison: most of its magnets, ordered alloys and semimetals, every crystal of over 24 atoms, and those with Pr, Nd or a noble gas.", "properties": {"valence offset": {"bar": "missed, with a mean error in a change of 0.92 eV, against a bar of 0.35 and 1.76 for predicting no change", "least_change_taken_as_resolved": "0.95 eV"}, "conduction offset": {"bar": "missed, with a mean error in a change of 0.70 eV, against a bar of 0.35 and 1.42 for predicting no change", "least_change_taken_as_resolved": "0.95 eV"}}}, "known_limit": "Our DFT code often warns that a k-mesh, which is shifted off Γ, lacks the crystal's symmetry. For 107 bulk crystals with that warning, the HSE06 gaps were within 0.1 eV of VASP's. Its effect on the slabs is untested.", "no_result": "The band edges of bulk GeSb₄Te₇ couldn't be calculated, so no DFT was run on the interface. The electrons did not reach self-consistency.", "run_times": ["r²SCAN+rVV10 potentials and edges of a bulk crystal in our DFT code, 2 runs (5 to 12 atoms): 5 to 17 s each on 16 vCPUs (AMD EPYC, Intel Xeon).", "HSE06 band edges of a bulk crystal in our DFT code, 2 runs (5 to 12 atoms): 6 to 36 s each on 16 vCPUs (AMD EPYC).", "structure search with the learned potential PET-MAD and D3 (246 atoms): 425 s on 16 vCPUs (AMD EPYC)."]}